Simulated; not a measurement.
{"material": "Fm-3m TiC(100) on P2₁/c LaVO₄(011)", "family": "metals on semiconductors and insulators", "design": {"substrate": "LaVO4", "film": "TiC", "fit": 1}, "method": "One abrupt interface between two stoichiometric slabs in vacuum, at 0 K, with the film strained to the substrate. Indices are on the axes of each space group's standard setting. Each crystal was relaxed beforehand in r²SCAN+rVV10 in VASP. The learned potential PET-MAD ranked its faces and endings, and with D3 chose the arrangement, and but for magnetic metals and some other magnets set the film's thinning and inner displacements and each slab's far face, which DFT holds as they are. r²SCAN+rVV10 in our DFT code (PAW, 480 eV, dipole correction) relaxed up to 6 Å on each side of the interface, and the same atoms of each slab alone, for up to three pairs of endings. The values are those of the pair with the highest work of separation less the cost of its two cuts, which is the potential's less what the bare slabs gain in DFT. Band edges are those of the unstrained bulk crystals in HSE06, plus any spin–orbit shift from r²SCAN in VASP, lined up by the atoms' potentials in each slab's middle, and followed to the interface along any field there.", "check_against_measurements": {"summary": "The barriers were compared with published measurements on 249 pairs, whatever face was measured and with a pair's two barriers related by its measured gap, and were 0.45 eV off for electrons and 0.53 for holes (root mean square), with the largest misses on wide gaps. Their differences between two substrates under one metal beat predicting none, though for electrons only narrowly without the gaps of over 5 eV, but those between two metals on one substrate didn't: they were 0.44 eV off against 0.38, though 70% of those measured at 0.2 eV or more had the right sign. The works were compared with those of 62 pairs, mostly from liquid drops on ceramics or glass and then raised by 28% (the median by which the solid metals' calculated surface energies exceed their liquids' measured surface tensions), and were 0.76 J/m² too high on average, most of all on nitrides, SiC and diamond, and their differences were worse than predicting none (1.04 against 0.54 J/m²). The dipole is unchecked. Where two metals' barriers were calculated to differ by 0.65 eV or more, the measured difference was typically a third of that, so a ranking of metals is the calculation's, and may not hold in real contacts. The 25 electron barriers that were calculated at 0.6 eV or less, with 1.5 eV or more for holes, were 0.5 eV too low on average. About a fifth of the library was added after this comparison: most of its magnets, ordered alloys and semimetals, every crystal of over 24 atoms, and those with Pr, Nd or a noble gas. Eleven electron barriers with those metals, seven of them Cr's, were then 0.77 eV off, or 0.43 without Cr on BN, which was 2.2 eV too low. Three more were stopped unfinished.", "properties": {"electron barrier": {"bar": "missed, with an error in a change of substrate of 0.63 eV, against a bar of 0.40 and 1.31 for predicting no change", "least_change_taken_as_resolved": "0.65 eV"}, "hole barrier": {"bar": "missed, with an error in a change of substrate of 0.80 eV, against a bar of 0.40 and 1.71 for predicting no change", "least_change_taken_as_resolved": "0.8 eV"}}, "failed": {"a barrier's change between two metals on one substrate": "an error of 0.44 eV, against a bar of 0.40 and 0.38 for predicting no change", "work of separation": "an error in a change of 1.04 J/m², against a bar of 0.45 and 0.54 for predicting no change"}}, "warnings": ["Nothing tests how far the two crystals would react in time, or whether this interface could be grown. Other faces, endings or oxygen contents can give very different values."], "caution": "Some of these results are doubtful; see the notes after them.", "substrate": {"formula": "LaVO4", "space_group": "P2_1/c", "lattice_lengths_A": [6.707, 7.258, 8.361], "face": "(011)", "cells_in_the_ending": 1, "outer_planes_before_relaxing": "O, O at 0.7 Å, LaV at 1.1 Å, O₃ at 1.8 Å", "on_the_relaxed_bare_face": "each element's outermost atom lies at a depth of 0.0 Å for O, 1.1 Å for V and 1.2 Å for La", "hse06_gap_eV": 5.12, "r2scan_rvv10_gap_without_spin_orbit_coupling_eV": 3.9, "spin_orbit_coupling_included": true, "bare_ionisation_energy_eV": 8.2, "bare_electron_affinity_eV": 3.08}, "film": {"formula": "TiC", "space_group": "Fm-3m", "lattice_lengths_A": [4.326, 4.326, 4.326], "face": "(100)", "cells_in_the_ending": 1, "outer_planes_before_relaxing": "TiC, TiC at 2.2 Å", "on_the_relaxed_bare_face": "each element's outermost atom lies at a depth of 0.0 Å for C and 0.1 Å for Ti", "note": "The lattice lengths are the unstrained crystal's, and the bare levels the strained film's.", "bare_work_function_eV": 4.61}, "fit": "7 cells of TiC(100) on 1 of LaVO₄(011), with [013] along [100], in 66.6 Å² and 180 atoms; the film is strained by +4.7% and −2.8% in the plane and −0.3% along its normal", "values": {"electron_barrier_eV": 1.28, "hole_barrier_eV": 3.84, "work_of_separation_J_per_m2": 0.69, "shortest_distance_across_A": 2.0, "interface_dipole_eV": 0.25}, "standard_errors": {}, "definitions": {"electron_barrier_eV": "The substrate's conduction edge less the Fermi level.", "hole_barrier_eV": "The Fermi level less the substrate's valence edge.", "work_of_separation_J_per_m2": "The energy to part the interface into two relaxed slabs, with the film still strained.", "shortest_distance_across_A": "The shortest distance between an atom of the substrate and one of the film.", "interface_dipole_eV": "How far joining raises the film's levels against the substrate's, from where a common vacuum level puts them."}, "search": ["the learned potential PET-MAD, with D3's dispersion, relaxed 32 placings, and has a work of separation of 0.88 J/m² for this one", "LaVO₄ ends, before relaxing and in one cell of its face, in O, O at 0.7 Å, LaV at 1.1 Å, O₃ at 1.8 Å", "TiC ends, before relaxing and in one cell of its face, in TiC, TiC at 2.2 Å"], "other_endings": [], "bonding": "shortest distance across 2.00 Å (Ti–O, the film's atom first); contacts within 1.17 times their covalent radii and 0.7 Å of both atoms' shortest: Ti–O 6.0 per nm² at 2.00–2.20 Å, C–V 1.5 per nm² at 2.01 Å, C–La 1.5 per nm² at 2.73 Å", "structure": {"cell_A": [[6.707, 0.0, 0.0], [-1.813, 9.931, 0.0], [0.0, 0.0, 46.08]], "symbols": "O O La V O O O O O O La V V La O O O O O O V La O O O O La V O O O O O O La V V La O O O O O O V La O O O O La V O O O O O O La V V La O O O O O O V La O O O O La V O O O O O O La V V La O O O O O O V La O O Ti C Ti C Ti C Ti C Ti C Ti C Ti C Ti C Ti C Ti C Ti C Ti C Ti C Ti C Ti C Ti C Ti C Ti C Ti C Ti C Ti C Ti C Ti C Ti C Ti C Ti C Ti C Ti C Ti C Ti C Ti C Ti C Ti C Ti C Ti C Ti C Ti C Ti C Ti C Ti C Ti C Ti C", "substrate_atoms": 96, "positions_from_the_learned_potential_A": [[0.64, 1.72, 6.74], [2.99, 0.13, 7.48], [5.26, 1.49, 7.96], [1.87, 1.36, 7.85], [-1.02, 7.63, 8.33], [2.96, 2.65, 8.28], [5.48, 3.84, 8.63], [3.33, 9.19, 8.76], [0.9, 0.81, 9.15], [1.02, 5.6, 9.14], [1.1, 8.12, 9.33], [4.45, 8.04, 9.39], [-0.14, 4.51, 9.76], [3.18, 4.39, 9.99], [3.33, 6.78, 9.74], [5.24, 1.68, 10.33], [0.91, 3.37, 10.47], [-1.47, 8.53, 10.83], [3.05, 0.03, 11.01], [5.47, 5.19, 10.9], [4.16, 1.21, 11.54], [0.79, 1.09, 11.54], [0.9, 7.2, 11.62], [3.2, 2.58, 11.91], [2.92, 5.33, 12.34], [5.28, 0.72, 12.71], [5.34, 6.8, 12.75], [1.95, 6.65, 12.82], [0.66, 2.81, 13.35], [3.11, 7.8, 13.38], [-1.0, 9.21, 13.49], [5.11, 4.58, 13.83], [0.87, 6.11, 14.02], [2.85, 1.0, 14.18], [2.89, 3.5, 14.3], [-0.5, 3.43, 14.46], [-0.04, 9.77, 14.8], [3.27, 9.7, 14.96], [5.13, 2.28, 15.08], [5.29, 7.09, 15.24], [1.05, 8.62, 15.43], [0.45, 3.99, 15.77], [3.06, 5.4, 15.88], [0.61, 0.47, 15.91], [4.22, 6.55, 16.44], [0.83, 6.4, 16.51], [2.66, 2.57, 16.59], [3.26, 7.9, 16.9], [4.71, 0.67, 17.31], [5.31, 6.0, 17.62], [0.44, 2.18, 17.7], [3.76, 2.02, 17.78], [0.66, 8.11, 18.3], [4.92, 3.17, 18.33], [0.82, 4.59, 18.44], [-1.6, 9.89, 18.78], [2.68, 1.49, 18.98], [2.85, 6.3, 19.14], [2.89, 8.8, 19.25], [-0.5, 8.74, 19.41], [1.77, 5.14, 19.75], [5.09, 5.08, 19.91], [5.13, 7.58, 20.03], [0.4, 2.46, 20.19], [2.86, 4.0, 20.38], [0.45, 9.29, 20.73], [4.87, 0.78, 20.84], [0.61, 5.77, 20.86], [6.03, 1.91, 21.37], [2.63, 1.81, 21.45], [2.62, 7.79, 21.38], [5.06, 3.21, 21.93], [4.9, 5.96, 22.33], [0.35, 1.44, 22.63], [0.47, 7.43, 22.69], [3.81, 7.32, 22.5], [2.71, 3.49, 23.31], [4.83, 8.56, 22.98], [2.77, 0.6, 23.65], [0.55, 5.2, 23.96], [2.71, 6.82, 23.7], [4.8, 1.89, 25.17], [5.15, 4.01, 24.25], [1.78, 4.13, 24.57], [3.71, 0.55, 25.08], [0.41, 0.44, 24.9], [0.76, 2.94, 25.23], [-0.08, 8.23, 24.83], [3.0, 9.24, 24.96], [3.11, 4.66, 25.6], [-0.76, 6.2, 26.52], [2.53, 0.41, 26.37], [-0.02, 7.79, 26.59], [3.71, 7.02, 25.84], [4.99, 8.81, 26.64], [1.71, 7.48, 26.66], [-0.09, 8.14, 39.24], [1.96, 7.43, 39.34], [1.96, 7.43, 37.17], [-0.09, 8.14, 37.18], [-0.09, 8.14, 35.03], [1.96, 7.43, 35.04], [1.96, 7.43, 32.88], [-0.09, 8.14, 32.88], [-0.09, 8.15, 30.69], [1.95, 7.43, 30.75], [1.99, 7.36, 28.64], [-0.06, 8.11, 28.56], [0.25, 1.04, 39.24], [2.3, 0.34, 39.34], [2.3, 0.33, 37.17], [0.25, 1.04, 37.18], [0.25, 1.04, 35.03], [2.3, 0.33, 35.04], [2.3, 0.32, 32.88], [0.25, 1.04, 32.88], [0.27, 1.03, 30.75], [2.3, 0.34, 30.7], [2.34, 0.46, 28.51], [0.26, 1.1, 28.56], [5.48, 3.88, 39.24], [0.82, 3.17, 39.34], [0.82, 3.17, 37.17], [5.48, 3.88, 37.18], [5.48, 3.88, 35.03], [0.82, 3.17, 35.04], [0.82, 3.17, 32.89], [5.48, 3.88, 32.89], [5.47, 3.89, 30.77], [0.82, 3.16, 30.74], [0.82, 3.17, 28.68], [5.47, 3.86, 28.57], [4.01, 6.72, 39.24], [-0.66, 6.01, 39.34], [-0.66, 6.01, 37.17], [4.01, 6.72, 37.18], [4.01, 6.72, 35.03], [-0.65, 6.01, 35.04], [-0.66, 6.02, 32.88], [4.01, 6.72, 32.88], [4.02, 6.74, 30.72], [-0.67, 6.01, 30.72], [-0.67, 5.86, 28.58], [3.95, 6.68, 28.57], [2.53, 9.55, 39.24], [4.58, 8.85, 39.34], [4.58, 8.85, 37.17], [2.53, 9.56, 37.18], [2.53, 9.56, 35.03], [4.58, 8.85, 35.04], [4.58, 8.84, 32.88], [2.53, 9.56, 32.88], [2.52, 9.55, 30.73], [4.59, 8.85, 30.72], [4.53, 8.97, 28.55], [2.57, 9.61, 28.6], [2.87, 2.46, 39.24], [4.91, 1.75, 39.34], [4.91, 1.75, 37.17], [2.87, 2.46, 37.18], [2.87, 2.46, 35.03], [4.91, 1.75, 35.04], [4.91, 1.75, 32.88], [2.87, 2.46, 32.89], [2.86, 2.45, 30.76], [4.92, 1.76, 30.74], [4.94, 1.77, 28.69], [2.87, 2.48, 28.6], [1.39, 5.3, 39.24], [3.44, 4.59, 39.34], [3.44, 4.59, 37.17], [1.39, 5.3, 37.18], [1.39, 5.3, 35.03], [3.44, 4.59, 35.04], [3.44, 4.6, 32.88], [1.39, 5.3, 32.89], [1.38, 5.3, 30.76], [3.43, 4.58, 30.73], [3.39, 4.56, 28.68], [1.38, 5.24, 28.62]], "relaxed_positions_A": [[0.64, 1.72, 6.74], [2.99, 0.13, 7.48], [5.26, 1.49, 7.96], [1.87, 1.36, 7.85], [-1.02, 7.63, 8.33], [2.96, 2.65, 8.28], [5.48, 3.84, 8.63], [3.33, 9.19, 8.76], [0.9, 0.81, 9.15], [1.02, 5.6, 9.14], [1.1, 8.12, 9.33], [4.45, 8.04, 9.39], [-0.14, 4.51, 9.76], [3.18, 4.39, 9.99], [3.33, 6.78, 9.74], [5.24, 1.68, 10.33], [0.91, 3.37, 10.47], [-1.47, 8.53, 10.83], [3.05, 0.03, 11.01], [5.47, 5.19, 10.9], [4.16, 1.21, 11.54], [0.79, 1.09, 11.54], [0.9, 7.2, 11.62], [3.2, 2.58, 11.91], [2.92, 5.33, 12.34], [5.28, 0.72, 12.71], [5.34, 6.8, 12.75], [1.95, 6.65, 12.82], [0.66, 2.81, 13.35], [3.11, 7.8, 13.38], [-1.0, 9.21, 13.49], [5.11, 4.58, 13.83], [0.87, 6.11, 14.02], [2.85, 1.0, 14.18], [2.89, 3.5, 14.3], [-0.5, 3.43, 14.46], [-0.04, 9.77, 14.8], [3.27, 9.7, 14.96], [5.13, 2.28, 15.08], [5.29, 7.09, 15.24], [1.05, 8.62, 15.43], [0.45, 3.99, 15.77], [3.06, 5.4, 15.88], [0.61, 0.47, 15.91], [4.22, 6.55, 16.44], [0.83, 6.4, 16.51], [2.66, 2.57, 16.59], [3.26, 7.9, 16.9], [4.71, 0.67, 17.31], [5.31, 6.0, 17.62], [0.44, 2.18, 17.7], [3.76, 2.02, 17.78], [0.66, 8.11, 18.3], [4.92, 3.17, 18.33], [0.82, 4.59, 18.44], [-1.6, 9.89, 18.78], [2.68, 1.49, 18.98], [2.85, 6.3, 19.14], [2.89, 8.8, 19.25], [-0.5, 8.74, 19.41], [1.77, 5.14, 19.75], [5.09, 5.08, 19.91], [5.13, 7.58, 20.03], [0.4, 2.46, 20.19], [2.86, 4.0, 20.38], [0.45, 9.29, 20.73], [4.87, 0.78, 20.84], [0.61, 5.77, 20.86], [6.03, 1.91, 21.37], [2.63, 1.8, 21.48], [2.62, 7.79, 21.38], [5.06, 3.22, 21.91], [4.9, 5.96, 22.32], [0.34, 1.45, 22.63], [0.48, 7.44, 22.72], [3.82, 7.33, 22.5], [2.7, 3.5, 23.28], [4.85, 8.57, 22.97], [2.78, 0.58, 23.65], [0.54, 5.21, 23.95], [2.74, 6.85, 23.73], [4.79, 1.9, 25.15], [5.14, 4.01, 24.21], [1.78, 4.15, 24.55], [3.71, 0.55, 25.09], [0.42, 0.44, 24.91], [0.78, 2.94, 25.2], [-0.07, 8.21, 24.85], [3.02, 9.25, 24.98], [3.12, 4.67, 25.56], [-0.72, 6.22, 26.57], [2.55, 0.4, 26.38], [-0.02, 7.81, 26.62], [3.71, 7.03, 25.91], [5.02, 8.81, 26.67], [1.7, 7.46, 26.71], [-0.08, 8.16, 39.3], [1.97, 7.45, 39.4], [1.97, 7.45, 37.22], [-0.08, 8.16, 37.24], [-0.08, 8.16, 35.09], [1.97, 7.45, 35.09], [1.96, 7.46, 32.94], [-0.08, 8.16, 32.93], [-0.09, 8.17, 30.77], [1.96, 7.45, 30.79], [1.98, 7.42, 28.69], [-0.05, 8.15, 28.59], [0.26, 1.06, 39.3], [2.3, 0.36, 39.4], [2.3, 0.36, 37.22], [0.26, 1.06, 37.24], [0.26, 1.07, 35.09], [2.3, 0.36, 35.09], [2.31, 0.35, 32.94], [0.26, 1.06, 32.93], [0.27, 1.06, 30.8], [2.31, 0.36, 30.75], [2.35, 0.44, 28.57], [0.26, 1.12, 28.6], [5.49, 3.9, 39.3], [0.83, 3.19, 39.4], [0.83, 3.19, 37.22], [5.49, 3.9, 37.24], [5.49, 3.9, 35.09], [0.83, 3.19, 35.09], [0.83, 3.19, 32.94], [5.49, 3.9, 32.93], [5.48, 3.9, 30.83], [0.83, 3.18, 30.79], [0.83, 3.19, 28.72], [5.48, 3.87, 28.61], [4.01, 6.74, 39.3], [-0.65, 6.03, 39.4], [-0.65, 6.03, 37.22], [4.01, 6.74, 37.24], [4.01, 6.74, 35.09], [-0.65, 6.03, 35.09], [-0.65, 6.04, 32.94], [4.01, 6.74, 32.93], [4.02, 6.75, 30.79], [-0.65, 6.04, 30.77], [-0.67, 5.91, 28.64], [3.95, 6.7, 28.6], [2.54, 9.58, 39.3], [4.58, 8.87, 39.4], [4.58, 8.87, 37.22], [2.54, 9.58, 37.24], [2.54, 9.58, 35.09], [4.58, 8.87, 35.09], [4.59, 8.86, 32.93], [2.54, 9.58, 32.93], [2.54, 9.58, 30.78], [4.6, 8.87, 30.77], [4.57, 8.96, 28.61], [2.58, 9.63, 28.64], [2.87, 2.48, 39.3], [4.92, 1.78, 39.4], [4.92, 1.77, 37.22], [2.87, 2.48, 37.24], [2.87, 2.48, 35.09], [4.92, 1.77, 35.09], [4.92, 1.76, 32.94], [2.87, 2.48, 32.94], [2.87, 2.47, 30.82], [4.92, 1.78, 30.79], [4.94, 1.79, 28.73], [2.88, 2.5, 28.63], [1.4, 5.32, 39.3], [3.44, 4.61, 39.4], [3.44, 4.61, 37.22], [1.4, 5.32, 37.24], [1.4, 5.32, 35.09], [3.44, 4.61, 35.09], [3.44, 4.62, 32.94], [1.39, 5.32, 32.93], [1.38, 5.32, 30.81], [3.44, 4.61, 30.79], [3.41, 4.58, 28.73], [1.39, 5.25, 28.66]], "largest_force_eV_per_A": 0.053}, "notes_on_the_results": {"known_limit": "Against measurements of liquid metals on crystals with a gap, this method's works of separation did worse than predicting no change. They are those of ideal, clean faces, and can be many times the measured ones, above all on diamond, SiC and nitrides. ", "warnings": ["The joined cell has rearranged, moving an atom of O in LaVO₄ by 1.7 Å, and another search could end elsewhere."]}, "run_times": ["structure search with the learned potential PET-MAD and D3 (180 atoms): 614 s on 16 vCPUs (AMD EPYC).", "r²SCAN+rVV10 potentials and edges of a bulk crystal in our DFT code (24 atoms): 20 s on 16 vCPUs (AMD EPYC).", "HSE06 band edges of a bulk crystal in our DFT code (24 atoms): 9 s on 60 vCPUs (AMD EPYC).", "r²SCAN+rVV10 relaxation of a slab in our DFT code, 3 runs (84 to 180 atoms): 73 to 595 s each on 16 vCPUs (AMD EPYC).", "r²SCAN+rVV10 single point of a slab in our DFT code (180 atoms): 232 s on 60 vCPUs (Intel Xeon).", "r²SCAN+rVV10 single point of a slab in our DFT code, 2 runs (84 to 96 atoms): 63 to 195 s each on 16 vCPUs (AMD EPYC)."]}